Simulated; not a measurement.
{"formula": "La4YSn3", "space_group": "I4/mcm", "property": "plasma frequency and Fermi velocity", "method": {"name": "r²SCAN", "program": "The DFT code and BoltzTraP2 26.3.1", "known_error": "In our tests on 28 metals, its plasma frequencies missed the measured ones by 13% in the median and were mostly too high, most of all in the magnets Fe and FeSn, at 1.7 and 2.6 times the measured."}, "notes": ["BoltzTraP2 interpolated the bands from 780 irreducible k-points. The sums over the Fermi surface are at 300 K, without spin–orbit coupling. The plasma frequency is Drude's, unscreened. All electrons are taken to have one mean free path λ, which isn't calculated. Correlations that make electrons heavier are left out.", "These are the figures of the magnetic order that is given, and can change much with that order.", "The remaining notes are on the crystal's structure and ground state.", "r²SCAN can give a metal moments that are too large, or that the real one lacks, and can choose the wrong order."], "caution": "The crystal's structure or ground state is in some doubt; see the notes after the results.", "structure": {"cell": {"a": 12.634, "c": 6.401}, "sites": [["La", "16k", 0.0872, 0.2201, 0], ["Y", "4b", 0, 0.5, 0.25], ["Sn", "4a", 0, 0, 0.25], ["Sn", "8h", 0.1544, 0.6544, 0]], "relaxed_in": "r²SCAN", "starting_structure": "a guess, made by putting other elements into another crystal's structure, and relaxing or resizing it with learned potentials"}, "values": {"plasma_frequency_eV": 2.02, "rms_fermi_velocity_1e5_m_per_s": 2.48, "resistivity_times_mean_free_path_1e-16_ohm_m2": 34.9, "lowest_plasma_frequency_eV": 1.66, "highest_plasma_frequency_eV": 2.59, "resistivity_times_mean_free_path_along_best_axis_1e-16_ohm_m2": 26.7, "resistivity_times_mean_free_path_along_worst_axis_1e-16_ohm_m2": 41.2, "spin_polarisation_of_current_percent": 10}, "ground_state": {"method": "r²SCAN", "program": "dft", "energy_above_hull_meV_per_atom": 0, "magnetic_order": "ferromagnetic", "kind_of_order_is_decided_in_this_method": false}, "notes_on_the_results": {"notes": ["The plasma frequency is 1.66 eV in the ab plane and 2.59 along c, with a root mean square of 2.02.", "The resistivity times λ is 41.2 × 10⁻¹⁶ Ω m² in the ab plane and 26.7 along c, with a harmonic mean of 34.9.", "The mean plasma frequency is 1.50 eV for the majority spin and 1.35 eV for the minority spin, which add in squares. In these sums the two spins have 0.65 and 0.15 states per eV and atom, with root-mean-square velocities of 2.05 and 3.84 × 10⁵ m/s. With one relaxation time, the current's spin polarisation is 10%, in favour of the majority spin.", "The remaining notes are on the crystal's structure and ground state.", "The magnetic order is undecided, since the lowest states are too close to rank with confidence."]}, "run_times": {"this_property": ["r²SCAN single point with band energies, 10 runs (16 atoms, 192 k-points, spin-polarised): from 47 s (bands at 26 k-points) to 3.7 min (bands at 320 k-points) on 16 vCPUs (AMD EPYC), summing to 21 min.", "BoltzTraP2, band interpolation and Boltzmann transport, 5 runs (16 atoms): from 2 s (20 bands, 120 irreducible k-points) to 10 s (20 bands, 780 irreducible k-points) on 4 vCPUs (AMD EPYC), summing to 24 s.", "Together these used 5.7 vCPU-hours."]}}